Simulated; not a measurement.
{"formula": "PdGe2Te4", "space_group": "R-3m", "property": "orbital make-up of the electronic states", "method": {"name": "r²SCAN+rVV10, with Löwdin's projections of the states", "program": "our DFT code", "known_error": "In our tests on 61 crystals, our DFT code and VASP agreed within 0.05 eV on a centre and 1 point on a share nine times in ten, but another choice of orbitals often changes a share by 10 to 60% of itself, and typically moves a centre by 0.1 eV, or by 0.3 for an early metal's d and 0.7 for a metal's p."}, "notes": ["Our DFT code projects the states on free atoms' orbitals, made orthogonal by Löwdin's method, and our own script averages over energy, so counts and shares are approximate.", "A shell's centre is the mean energy of the middle 80% of its filled states, over all its element's atoms, and its marks are the means around their 10% and 90% points. Its count includes its share of the bonds, so a formally empty shell has one too.", "Energies are from the Fermi level, and states are counted down to −12 eV, or −17 for Ge 4s, Ge 4p, Te 5s and Te 5p. A shell may have gaps between its marks, so its centre is a mean and needn't be a level. Weight in a distant band can pull a mark far out, and the centre too.", "Densities of states are of both spins, and are converged to about 5%, except beside narrow peaks and in dips. Those at the Fermi level are averaged over about 0.1 eV, so beside a steep edge they take in its tail.", "The rest of the states lies in shells that aren't named, such as most elements' outer s, or in no orbital, as between the atoms. Most metals' empty p shells aren't projected on, so their neighbours' counts and shares take in part of that weight.", "These states are calculated without spin–orbit coupling, which would split Te 5p."], "values": {"filled_shells": {"Pd 4d": {"electrons_per_atom": 9.1, "centre_eV": -4.07, "lower_mark_eV": -5.5, "upper_mark_eV": -2.6}, "Ge 4s": {"electrons_per_atom": 1.8, "centre_eV": -8.05, "lower_mark_eV": -12.6, "upper_mark_eV": -1.9}, "Ge 4p": {"electrons_per_atom": 2.3, "centre_eV": null, "lower_mark_eV": null, "upper_mark_eV": -1.7}, "Te 5s": {"electrons_per_atom": 1.8, "centre_eV": -11.78, "lower_mark_eV": -13.1, "upper_mark_eV": -6.4}, "Te 5p": {"electrons_per_atom": 4.1, "centre_eV": -3.43, "lower_mark_eV": -6.8, "upper_mark_eV": -1.2}}, "states_at_the_fermi_level_per_eV_per_atom": 0.43, "mean_states_per_eV_per_atom_in_ranges_from_the_fermi_level": {"−1.5 to 0 eV": 0.33, "−0.3 to 0 eV": 0.17, "0 to 0.3 eV": 0.8, "0 to 1.5 eV": 0.38}, "shares_at_the_fermi_level_percent": {"Te 5p": 58, "Pd 4d": 18, "Ge 4p": 10, "Te 5s": 6, "Ge 4s": 5, "the rest": 3}, "states_at_the_fermi_level_per_eV_per_atom_of_its_element": {"Pd 4d": 0.56, "Ge 4s": 0.08, "Ge 4p": 0.15, "Te 5s": 0.043, "Te 5p": 0.44}}, "structure": {"cell": {"a": 4.035, "c": 39.553}, "sites": [["Pd", "3a", 0, 0, 0], ["Ge", "6c", 0, 0, 0.2456], ["Te", "6c", 0, 0, 0.125], ["Te", "6c", 0, 0, 0.3686]], "relaxed_in": "r²SCAN+rVV10", "starting_structure": "a guess, made by putting other elements into another crystal's structure, and relaxing or resizing it with learned potentials"}, "ground_state": {"method": "r²SCAN+rVV10", "program": "our DFT code", "energy_above_hull_meV_per_atom": 10, "magnetic_order": "none"}, "notes_on_the_results": {"notes": ["Part of Ge 4p lies far down, among the s bands, which pull its lower mark down to −11.6 eV, and can pull its centre too, which comes out at −4.42 eV, so neither is given as a value.", "Within 1.5 eV of the Fermi level the density of states, per eV and atom and averaged over about 0.1 eV, is highest (0.89) at +0.25 eV. It stays above half of that from +0.03 to +0.53 eV. Unaveraged, it is under 0.002, as in a gap or a very light band, from about +1.06 to +1.31 eV."]}, "run_times": {"this_property": ["Our DFT code, r²SCAN+rVV10 single point with density of states (7 atoms, 10×10×10 k-mesh, 19×19×19 k-mesh for the density of states): 43 s on 16 vCPUs (AMD EPYC)."]}}